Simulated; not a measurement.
{"formula": "Ba2Ti3Ru4O18", "space_group": "P2_1/c", "property": "magnetic ground state among collinear orders", "method": {"name": "r²SCAN", "program": "dft", "known_error": "On insulators without a U in our tests, it told rightly whether a magnet has a net moment or is an antiferromagnet in 124 of 135, missed measured ordered moments by 0.4 μB on average, and gave an order to 9 of 22 that really have none. Its competing phases and elements may have used any of our builds. Put on one zero, their energies agreed within 0.13 meV per atom in nine of ten, but about one magnetic run in fifty ended in another state."}, "notes": ["The moments are spins alone, and a site's is that within a sphere whose radius is about 0.4 of its atom's shortest bond. That holds only a third to three quarters of a 4d or 5d ion's spin.", "A label such as Ru1 counts that element's sites, in the structure's order."], "caution": "Some of these results are doubtful; see the notes after them.", "structure": {"cell": {"a": 9.852, "b": 9.91, "c": 7.121, "beta": 110.77}, "sites": [["Ba", "4e", 0.1998, 0.0929, 0.6401], ["Ti", "2a", 0, 0, 0], ["Ti", "4e", 0.3807, 0.0126, 0.2705], ["Ru", "4e", 0.1121, 0.7494, 0.2319], ["Ru", "4e", 0.4883, 0.7427, 0.4915], ["O", "4e", 0.0224, 0.5887, 0.2643], ["O", "4e", 0.0699, 0.1636, 0.9206], ["O", "4e", 0.1064, 0.6733, 0.9725], ["O", "4e", 0.1932, 0.5701, 0.669], ["O", "4e", 0.3019, 0.6791, 0.3561], ["O", "4e", 0.3232, 0.1715, 0.3603], ["O", "4e", 0.4093, 0.0898, 0.0519], ["O", "4e", 0.4175, 0.5824, 0.0433], ["O", "4e", 0.4918, 0.6615, 0.7473]], "relaxed_in": "r²SCAN", "starting_structure": "a guess, made by putting other elements into another crystal's structure, and relaxing or resizing it with learned potentials"}, "values": {"magnetic_order": "antiferromagnetic", "kind_of_order_is_decided_in_this_method": true, "net_moment_μB_per_formula_unit": 0.0, "site_moments_μB": {"Ru1": [1.28, -1.28], "Ru2": [1.3, -1.3], "O1": [0.18, -0.18], "O2": [0.09, -0.09], "O3": [0.08, -0.08], "O5": [0.1, -0.1], "O6": [0.07, -0.07], "O7": [0.15, -0.15], "O8": [0.12, -0.12]}, "list_of_orders": [{"order": "the ground state's order (spins opposed in all of the Ru1–Ru2 pairs at 3.51 Å, all of the Ru1–Ru1 pairs at 3.57 Å, all of the Ru2–Ru2 pairs at 4.81 Å and all of the Ru1–Ru1 pairs at 5.46 Å)", "energy_meV_per_magnetic_atom": -10.6}, {"order": "spins opposed in all of the Ru1–Ru2 pairs at 3.51 Å, all of the Ru1–Ru1 pairs at 3.57 Å, all of the Ru2–Ru2 pairs at 4.81 Å and none of the Ru1–Ru1 pairs at 5.46 Å", "energy_meV_per_magnetic_atom": -9.1}, {"order": "spins opposed in all of the Ru1–Ru2 pairs at 3.51 Å, all of the Ru1–Ru1 pairs at 3.57 Å, none of the Ru2–Ru2 pairs at 4.81 Å and none of the Ru1–Ru1 pairs at 5.46 Å", "energy_meV_per_magnetic_atom": -8.1}, {"order": "spins opposed in all of the Ru1–Ru2 pairs at 3.51 Å, none of the Ru1–Ru1 pairs at 3.57 Å, none of the Ru2–Ru2 pairs at 4.81 Å and none of the Ru1–Ru1 pairs at 5.46 Å", "energy_meV_per_magnetic_atom": 0}]}, "ground_state": {"method": "r²SCAN", "program": "dft", "energy_above_hull_meV_per_atom": 0}, "notes_on_the_results": {"notes": ["By their coarse meshes of k-points, the list's energies can be several meV off.", "Spins are opposed in all of the Ru1–Ru2 pairs at 3.51 Å and in all of the Ru1–Ru1 pairs at 3.56 Å.", "This is the lowest state found from 54 collinear starts. The list's distances and energies, per Ru, are from rougher runs with fewer k-points, on the structure relaxed from parallel spins. With the two compared states relaxed and with the full k-points, this state lies 15.9 meV per Ru below the state that parallel spins led to. Some spins of a parallel start turned over by themselves, so there is no relaxed parallel state to compare with. The list leaves out further states, from −7.7 up.", "Without a U, the gap in r²SCAN of a compound with moments on an open d shell can be several times too narrow.", "The ground state leaves out spin–orbit coupling, which is strong on Ru, and can change or remove the moments, and with them the order and any gap."]}}